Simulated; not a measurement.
{"material": "P-3m1 BaMg₂As₂(10-11) on P6₃/mmc MoS₂(0001)", "family": "junctions of semiconductors and insulators", "design": {"substrate": "MoS2", "film": "BaMg2As2", "fit": 1}, "method": "One abrupt interface between two stoichiometric slabs in vacuum, at 0 K, with the film strained to the substrate. Indices are on the axes of each space group's standard setting. Each crystal was relaxed beforehand in r²SCAN+rVV10 in VASP. The learned potential PET-MAD ranked its faces and endings, and with D3 chose the arrangement, and but for magnetic metals and some other magnets set the film's thinning and inner displacements and each slab's far face, which DFT holds as they are. r²SCAN+rVV10 in our DFT code (PAW, 480 eV, dipole correction) relaxed up to 6 Å on each side of the interface, and the same atoms of each slab alone, for up to three pairs of endings. The values are those of the pair with the highest work of separation less the cost of its two cuts, which is the potential's less what the bare slabs gain in DFT. Band edges are those of the unstrained bulk crystals in HSE06, plus any spin–orbit shift from r²SCAN in VASP, lined up by the atoms' potentials in each slab's middle, and followed to the interface along any field there.", "check_against_measurements": {"summary": "The valence offsets were compared with published measurements on 103 pairs, whatever face was measured, and the conduction offsets on 40, many of them derived from measured gaps. They were 0.91 and 0.93 eV off (root mean square). Half of the valence offsets were within 0.38 eV, but 19 missed by over 1 eV, and the worst by 3.9 eV. Sorted afterwards, those with a face that is said to be made neutral by a partly filled plane, or with a warning of a field, did no better than predicting no change, and those with a gap of over 6 eV were about 1.2 eV off. The work and the dipole are unchecked. About a fifth of the library was added after this comparison: most of its magnets, ordered alloys and semimetals, every crystal of over 24 atoms, and those with Pr, Nd or a noble gas.", "properties": {"valence offset": {"bar": "missed, with a mean error in a change of 0.92 eV, against a bar of 0.35 and 1.76 for predicting no change", "least_change_taken_as_resolved": "0.95 eV"}, "conduction offset": {"bar": "missed, with a mean error in a change of 0.70 eV, against a bar of 0.35 and 1.42 for predicting no change", "least_change_taken_as_resolved": "0.95 eV"}}}, "warnings": ["Nothing tests how far the two crystals would react in time, or whether this interface could be grown. Other faces, endings or oxygen contents can give very different values."], "substrate": {"formula": "MoS2", "space_group": "P6_3/mmc", "lattice_lengths_A": [3.175, 3.175, 12.402], "face": "(0001)", "cells_in_the_ending": 1, "outer_planes_before_relaxing": "S, Mo at 1.6 Å", "on_the_relaxed_bare_face": "each element's outermost atom lies at a depth of 0.0 Å for S and 1.6 Å for Mo", "hse06_gap_eV": 1.45, "r2scan_rvv10_gap_without_spin_orbit_coupling_eV": 1.01, "spin_orbit_coupling_included": true, "bare_ionisation_energy_eV": 5.73, "bare_electron_affinity_eV": 4.29}, "film": {"formula": "BaMg2As2", "space_group": "P-3m1", "lattice_lengths_A": [4.468, 4.468, 7.729], "face": "(10-11)", "cells_in_the_ending": 1, "outer_planes_before_relaxing": "Mg, BaAs at 0.9 Å, As at 1.2 Å, Mg at 2.0 Å", "on_the_relaxed_bare_face": "each element's outermost atom lies at a depth of 0.0 Å for Mg, 0.3 Å for As and 0.5 Å for Ba", "note": "The lattice lengths are the unstrained crystal's, and the bare levels the strained film's.", "hse06_gap_eV": 1.57, "r2scan_rvv10_gap_without_spin_orbit_coupling_eV": 1.4, "spin_orbit_coupling_included": true, "bare_ionisation_energy_eV": 4.08, "bare_electron_affinity_eV": 2.51}, "fit": "3 cells of BaMg₂As₂(10-11) on 14 of MoS₂(0001), with [01-1-1] along [01-10], in 122.2 Å² and 273 atoms; the film is strained by +4.9% and +0.5% in the plane and −0.8% along its normal", "values": {"valence_offset_eV": 0.91, "conduction_offset_eV": 1.03, "work_of_separation_J_per_m2": 0.43, "shortest_distance_across_A": 2.71, "interface_dipole_eV": -0.74, "alignment": "staggered (type II), with the lower conduction edge in MoS₂ and the higher valence edge in BaMg₂As₂"}, "standard_errors": {}, "definitions": {"valence_offset_eV": "The film's valence edge less the substrate's.", "conduction_offset_eV": "The film's conduction edge less the substrate's.", "work_of_separation_J_per_m2": "The energy to part the interface into two relaxed slabs, with the film still strained.", "shortest_distance_across_A": "The shortest distance between an atom of the substrate and one of the film.", "interface_dipole_eV": "How far joining raises the film's levels against the substrate's, from where a common vacuum level puts them."}, "search": ["the learned potential PET-MAD, with D3's dispersion, relaxed 32 placings, and has a work of separation of 0.56 J/m² for this one", "MoS₂ ends, before relaxing and in one cell of its face, in S, Mo at 1.6 Å", "BaMg₂As₂ ends, before relaxing and in one cell of its face, in Mg, BaAs at 0.9 Å, As at 1.2 Å, Mg at 2.0 Å"], "other_endings": [], "bonding": "shortest distance across 2.71 Å (Mg–S, the film's atom first); contacts within 1.17 times their covalent radii and 0.7 Å of both atoms' shortest: Mg–S 1.6 per nm² at 2.71–2.82 Å, Ba–S 2.5 per nm² at 3.32–3.42 Å", "structure": {"cell_A": [[-9.524, -5.499, 0.0], [3.175, -10.998, 0.0], [0.0, 0.0, 60.48]], "symbols": "S Mo S S Mo S S Mo S S Mo S S Mo S S Mo S S Mo S S Mo S S Mo S S Mo S S Mo S S Mo S S Mo S S Mo S S Mo S S Mo S S Mo S S Mo S S Mo S S Mo S S Mo S S Mo S S Mo S S Mo S S Mo S S Mo S S Mo S S Mo S S Mo S S Mo S S Mo S S Mo S S Mo S S Mo S S Mo S S Mo S S Mo S S Mo S S Mo S S Mo S S Mo S S Mo S S Mo S S Mo S S Mo S S Mo S S Mo S S Mo S S Mo S S Mo S S Mo S S Mo S S Mo S S Mo S S Mo S S Mo S Mg As Ba As Mg Mg As Ba As Mg Mg As Ba As Mg Mg As Ba As Mg Mg As Ba As Mg Mg As Ba As Mg Mg As Ba As Mg Mg As Ba As Mg Mg As Ba As Mg Mg As Ba As Mg Mg As Ba As Mg Mg As Ba As Mg Mg As Ba As Mg Mg As Ba As Mg Mg As Ba As Mg Mg As Ba As Mg Mg As Ba As Mg Mg As Ba As Mg Mg As Ba As Mg Mg As Ba As Mg Mg As Ba As Mg", "substrate_atoms": 168, "positions_from_the_learned_potential_A": [[-3.18, -12.83, 7.17], [-4.76, -11.91, 8.72], [-3.18, -12.83, 10.28], [-4.76, -11.91, 13.33], [-3.17, -12.83, 14.89], [-4.76, -11.91, 16.44], [-3.17, -12.83, 19.53], [-4.76, -11.91, 21.09], [-3.17, -12.83, 22.64], [-4.76, -11.91, 25.63], [-3.18, -12.83, 27.19], [-4.77, -11.91, 28.72], [-4.76, -10.08, 7.17], [-6.35, -9.16, 8.72], [-4.76, -10.08, 10.28], [-6.35, -9.16, 13.33], [-4.76, -10.08, 14.89], [-6.35, -9.16, 16.44], [-4.76, -10.08, 19.53], [-6.35, -9.16, 21.09], [-4.76, -10.08, 22.64], [-6.35, -9.16, 25.66], [-4.75, -10.08, 27.2], [-6.34, -9.19, 28.78], [-6.35, -7.33, 7.17], [-7.94, -6.42, 8.72], [-6.35, -7.33, 10.28], [-7.94, -6.42, 13.33], [-6.35, -7.33, 14.89], [-7.94, -6.42, 16.44], [-6.35, -7.33, 19.53], [-7.94, -6.42, 21.09], [-6.35, -7.33, 22.64], [-7.92, -6.42, 25.66], [-6.34, -7.34, 27.22], [-7.92, -6.42, 28.77], [-1.59, -10.08, 7.17], [-3.18, -9.16, 8.72], [-1.59, -10.08, 10.28], [-3.17, -9.16, 13.33], [-1.59, -10.08, 14.89], [-3.17, -9.16, 16.44], [-1.59, -10.08, 19.53], [-3.17, -9.16, 21.09], [-1.59, -10.08, 22.64], [-3.16, -9.16, 25.65], [-1.58, -10.07, 27.22], [-3.17, -9.17, 28.77], [-3.18, -7.33, 7.17], [-4.76, -6.42, 8.72], [-3.18, -7.33, 10.28], [-4.76, -6.42, 13.33], [-3.17, -7.33, 14.89], [-4.76, -6.42, 16.44], [-3.17, -7.33, 19.53], [-4.76, -6.42, 21.09], [-3.17, -7.33, 22.64], [-4.76, -6.43, 25.65], [-3.18, -7.34, 27.21], [-4.75, -6.4, 28.77], [-4.76, -4.58, 7.17], [-3.18, -14.66, 8.72], [-4.76, -4.58, 10.28], [-6.35, -3.67, 13.33], [-4.76, -4.58, 14.89], [-6.35, -3.67, 16.44], [-4.76, -4.58, 19.53], [-6.35, -3.67, 21.09], [-4.76, -4.58, 22.64], [-6.35, -3.67, 25.64], [-4.75, -4.59, 27.18], [-6.33, -3.67, 28.74], [1.59, -10.08, 7.17], [-0.0, -9.16, 8.72], [1.59, -10.08, 10.28], [0.0, -9.16, 13.33], [1.59, -10.08, 14.89], [0.0, -9.16, 16.44], [1.59, -10.08, 19.53], [0.0, -9.16, 21.09], [1.59, -10.08, 22.64], [0.01, -9.17, 25.65], [1.59, -10.09, 27.2], [0.02, -9.16, 28.76], [-0.0, -7.33, 7.17], [-1.59, -6.42, 8.72], [-0.0, -7.33, 10.28], [-1.59, -6.42, 13.33], [0.0, -7.33, 14.89], [-1.59, -6.42, 16.44], [0.0, -7.33, 19.53], [-1.59, -6.42, 21.09], [0.0, -7.33, 22.64], [-1.58, -6.42, 25.65], [0.02, -7.34, 27.2], [-1.57, -6.41, 28.74], [-1.59, -4.58, 7.17], [-3.18, -3.67, 8.72], [-1.59, -4.58, 10.28], [-3.17, -3.67, 13.33], [-1.59, -4.58, 14.89], [-3.17, -3.67, 16.44], [-1.59, -4.58, 19.53], [-3.17, -3.67, 21.09], [-1.59, -4.58, 22.64], [-3.17, -3.67, 25.62], [-1.59, -4.58, 27.19], [-3.17, -3.67, 28.72], [-0.0, -12.83, 7.17], [-1.59, -11.91, 8.72], [-0.0, -12.83, 10.28], [-1.59, -11.91, 13.33], [0.0, -12.83, 14.89], [-1.59, -11.91, 16.44], [0.0, -12.83, 19.53], [-1.59, -11.91, 21.09], [0.0, -12.83, 22.64], [-1.58, -11.91, 25.65], [-3.16, -1.84, 27.19], [-1.59, -11.92, 28.76], [-6.35, -12.83, 7.17], [1.59, -6.42, 8.72], [-6.35, -12.83, 10.28], [1.59, -6.42, 13.33], [-6.35, -12.83, 14.89], [1.59, -6.42, 16.44], [-6.35, -12.83, 19.53], [1.59, -6.42, 21.09], [-6.35, -12.83, 22.64], [1.59, -6.41, 25.64], [-6.34, -12.83, 27.18], [1.61, -6.44, 28.75], [-7.94, -10.08, 7.17], [-0.0, -3.67, 8.72], [-7.94, -10.08, 10.28], [0.0, -3.67, 13.33], [-7.94, -10.08, 14.89], [0.0, -3.67, 16.44], [-7.94, -10.08, 19.53], [0.0, -3.67, 21.09], [-7.94, -10.08, 22.64], [0.01, -3.66, 25.65], [-7.94, -10.09, 27.22], [-0.02, -3.65, 28.76], [-0.0, -1.83, 7.17], [1.59, -11.91, 8.72], [-0.0, -1.83, 10.28], [-1.59, -0.92, 13.33], [0.0, -1.83, 14.89], [-1.59, -0.92, 16.44], [0.0, -1.83, 19.53], [-1.59, -0.92, 21.09], [0.0, -1.83, 22.64], [-1.58, -0.91, 25.64], [0.0, -1.82, 27.21], [1.58, -11.91, 28.76], [-4.76, -15.58, 7.17], [-6.35, -14.66, 8.72], [-4.76, -15.58, 10.28], [-6.35, -14.66, 13.33], [-4.76, -15.58, 14.89], [-6.35, -14.66, 16.44], [-4.76, -15.58, 19.53], [-6.35, -14.66, 21.09], [-4.76, -15.58, 22.64], [-6.34, -14.68, 25.64], [-7.92, -4.59, 27.2], [-6.34, -14.66, 28.75], [-2.04, -12.85, 53.31], [-3.68, -10.76, 52.99], [-0.67, -9.25, 52.85], [-6.15, -4.16, 52.54], [-4.64, -13.11, 51.71], [-3.54, -10.33, 50.34], [-0.94, -10.02, 49.6], [-2.17, -6.72, 49.34], [-4.44, -12.58, 49.1], [-1.84, -12.3, 48.37], [-0.79, -9.58, 46.9], [-2.42, -7.46, 46.12], [-4.7, -13.32, 45.92], [-1.68, -11.86, 45.71], [-3.32, -9.73, 44.94], [-2.27, -7.02, 43.47], [-4.96, -14.05, 42.69], [-1.95, -12.59, 42.49], [-3.16, -9.29, 42.28], [-0.57, -8.99, 41.5], [-4.81, -13.61, 40.04], [-2.21, -13.31, 39.26], [-3.43, -10.02, 39.06], [-0.41, -8.56, 38.85], [-6.28, -4.59, 38.07], [-2.05, -12.87, 36.61], [-3.69, -10.76, 35.91], [-0.67, -9.27, 35.6], [-6.13, -4.16, 35.4], [-4.6, -13.04, 34.65], [-3.53, -10.29, 33.26], [-0.94, -10.05, 32.48], [-6.41, -4.97, 31.89], [-4.45, -12.56, 32.06], [-1.86, -12.3, 31.46], [-6.28, -11.01, 53.31], [-7.91, -8.93, 52.99], [-4.9, -7.41, 52.85], [-7.21, -13.33, 52.54], [0.65, -5.77, 51.71], [-7.77, -8.49, 50.34], [-5.17, -8.19, 49.6], [-6.4, -4.89, 49.34], [0.85, -5.25, 49.1], [-6.07, -10.47, 48.37], [-5.02, -7.75, 46.9], [-6.65, -5.62, 46.12], [0.59, -5.99, 45.92], [-5.92, -10.03, 45.71], [-7.55, -7.9, 44.94], [-6.5, -5.18, 43.47], [0.33, -6.72, 42.69], [-6.18, -10.75, 42.49], [-7.4, -7.46, 42.28], [-4.8, -7.16, 41.5], [0.49, -6.28, 40.04], [-6.44, -11.48, 39.26], [-7.66, -8.18, 39.06], [-4.64, -6.72, 38.85], [2.18, -8.26, 38.07], [-6.29, -11.04, 36.61], [-7.92, -8.92, 35.91], [-4.91, -7.42, 35.61], [-7.19, -13.33, 35.4], [0.7, -5.71, 34.66], [-7.76, -8.44, 33.27], [-5.17, -8.21, 32.48], [2.03, -8.6, 31.9], [0.84, -5.25, 32.08], [-6.11, -10.46, 31.48], [-0.99, -3.68, 53.31], [-2.62, -1.6, 52.99], [-9.14, -5.58, 52.85], [-1.92, -6.0, 52.54], [-3.58, -3.94, 51.71], [0.69, -12.16, 50.34], [0.12, -0.86, 49.6], [2.07, -8.56, 49.34], [-3.38, -3.42, 49.1], [-0.78, -3.14, 48.37], [-9.25, -5.92, 46.9], [1.81, -9.29, 46.12], [-3.64, -4.16, 45.92], [-0.63, -2.7, 45.71], [0.91, -11.56, 44.94], [1.97, -8.85, 43.47], [-3.9, -4.89, 42.69], [-0.89, -3.42, 42.49], [1.07, -11.13, 42.28], [-9.04, -5.33, 41.5], [-3.75, -4.45, 40.04], [-1.15, -4.15, 39.26], [0.81, -11.85, 39.06], [-5.7, -15.89, 38.85], [-2.05, -6.43, 38.07], [-0.99, -3.71, 36.61], [-2.63, -1.59, 35.91], [-9.14, -5.59, 35.59], [-1.9, -5.99, 35.41], [-3.54, -3.87, 34.66], [0.71, -12.12, 33.25], [0.12, -0.89, 32.46], [-2.19, -6.8, 31.99], [-3.39, -3.4, 32.07], [-0.78, -3.18, 31.48]], "relaxed_positions_A": [[-3.18, -12.83, 7.17], [-4.76, -11.91, 8.72], [-3.18, -12.83, 10.28], [-4.76, -11.91, 13.33], [-3.17, -12.83, 14.89], [-4.76, -11.91, 16.44], [-3.17, -12.83, 19.53], [-4.76, -11.91, 21.09], [-3.17, -12.83, 22.64], [-4.75, -11.9, 25.69], [-3.18, -12.82, 27.26], [-4.76, -11.91, 28.8], [-4.76, -10.08, 7.17], [-6.35, -9.16, 8.72], [-4.76, -10.08, 10.28], [-6.35, -9.16, 13.33], [-4.76, -10.08, 14.89], [-6.35, -9.16, 16.44], [-4.76, -10.08, 19.53], [-6.35, -9.16, 21.09], [-4.76, -10.08, 22.64], [-6.35, -9.16, 25.73], [-4.75, -10.08, 27.26], [-6.34, -9.19, 28.85], [-6.35, -7.33, 7.17], [-7.94, -6.42, 8.72], [-6.35, -7.33, 10.28], [-7.94, -6.42, 13.33], [-6.35, -7.33, 14.89], [-7.94, -6.42, 16.44], [-6.35, -7.33, 19.53], [-7.94, -6.42, 21.09], [-6.35, -7.33, 22.64], [-7.92, -6.42, 25.72], [-6.34, -7.33, 27.29], [-7.93, -6.41, 28.85], [-1.59, -10.08, 7.17], [-3.18, -9.16, 8.72], [-1.59, -10.08, 10.28], [-3.17, -9.16, 13.33], [-1.59, -10.08, 14.89], [-3.17, -9.16, 16.44], [-1.59, -10.08, 19.53], [-3.17, -9.16, 21.09], [-1.59, -10.08, 22.64], [-3.16, -9.16, 25.72], [-1.58, -10.07, 27.29], [-3.17, -9.16, 28.85], [-3.18, -7.33, 7.17], [-4.76, -6.42, 8.72], [-3.18, -7.33, 10.28], [-4.76, -6.42, 13.33], [-3.17, -7.33, 14.89], [-4.76, -6.42, 16.44], [-3.17, -7.33, 19.53], [-4.76, -6.42, 21.09], [-3.17, -7.33, 22.64], [-4.76, -6.43, 25.72], [-3.18, -7.33, 27.27], [-4.75, -6.4, 28.84], [-4.76, -4.58, 7.17], [-3.18, -14.66, 8.72], [-4.76, -4.58, 10.28], [-6.35, -3.67, 13.33], [-4.76, -4.58, 14.89], [-6.35, -3.67, 16.44], [-4.76, -4.58, 19.53], [-6.35, -3.67, 21.09], [-4.76, -4.58, 22.64], [-6.35, -3.66, 25.7], [-4.75, -4.58, 27.24], [-6.33, -3.66, 28.82], [1.59, -10.08, 7.17], [-0.0, -9.16, 8.72], [1.59, -10.08, 10.28], [0.0, -9.16, 13.33], [1.59, -10.08, 14.89], [0.0, -9.16, 16.44], [1.59, -10.08, 19.53], [0.0, -9.16, 21.09], [1.59, -10.08, 22.64], [0.0, -9.17, 25.71], [1.59, -10.08, 27.27], [0.02, -9.15, 28.84], [-0.0, -7.33, 7.17], [-1.59, -6.42, 8.72], [-0.0, -7.33, 10.28], [-1.59, -6.42, 13.33], [0.0, -7.33, 14.89], [-1.59, -6.42, 16.44], [0.0, -7.33, 19.53], [-1.59, -6.42, 21.09], [0.0, -7.33, 22.64], [-1.58, -6.42, 25.71], [0.02, -7.34, 27.26], [-1.57, -6.41, 28.81], [-1.59, -4.58, 7.17], [-3.18, -3.67, 8.72], [-1.59, -4.58, 10.28], [-3.17, -3.67, 13.33], [-1.59, -4.58, 14.89], [-3.17, -3.67, 16.44], [-1.59, -4.58, 19.53], [-3.17, -3.67, 21.09], [-1.59, -4.58, 22.64], [-3.17, -3.66, 25.68], [-1.59, -4.57, 27.25], [-3.17, -3.67, 28.79], [-0.0, -12.83, 7.17], [-1.59, -11.91, 8.72], [-0.0, -12.83, 10.28], [-1.59, -11.91, 13.33], [0.0, -12.83, 14.89], [-1.59, -11.91, 16.44], [0.0, -12.83, 19.53], [-1.59, -11.91, 21.09], [0.0, -12.83, 22.64], [-1.58, -11.9, 25.72], [-3.16, -1.84, 27.25], [-1.58, -11.92, 28.83], [-6.35, -12.83, 7.17], [1.59, -6.42, 8.72], [-6.35, -12.83, 10.28], [1.59, -6.42, 13.33], [-6.35, -12.83, 14.89], [1.59, -6.42, 16.44], [-6.35, -12.83, 19.53], [1.59, -6.42, 21.09], [-6.35, -12.83, 22.64], [1.59, -6.41, 25.7], [-6.34, -12.82, 27.24], [1.61, -6.43, 28.82], [-7.94, -10.08, 7.17], [-0.0, -3.67, 8.72], [-7.94, -10.08, 10.28], [0.0, -3.67, 13.33], [-7.94, -10.08, 14.89], [0.0, -3.67, 16.44], [-7.94, -10.08, 19.53], [0.0, -3.67, 21.09], [-7.94, -10.08, 22.64], [0.01, -3.65, 25.72], [-7.93, -10.09, 27.28], [-0.01, -3.65, 28.83], [-0.0, -1.83, 7.17], [1.59, -11.91, 8.72], [-0.0, -1.83, 10.28], [-1.59, -0.92, 13.33], [0.0, -1.83, 14.89], [-1.59, -0.92, 16.44], [0.0, -1.83, 19.53], [-1.59, -0.92, 21.09], [0.0, -1.83, 22.64], [-1.57, -0.92, 25.71], [0.01, -1.82, 27.28], [1.58, -11.91, 28.83], [-4.76, -15.58, 7.17], [-6.35, -14.66, 8.72], [-4.76, -15.58, 10.28], [-6.35, -14.66, 13.33], [-4.76, -15.58, 14.89], [-6.35, -14.66, 16.44], [-4.76, -15.58, 19.53], [-6.35, -14.66, 21.09], [-4.76, -15.58, 22.64], [-6.34, -14.67, 25.71], [-7.93, -4.59, 27.27], [-6.34, -14.66, 28.82], [-2.06, -12.86, 53.28], [-3.7, -10.78, 52.96], [-0.68, -9.26, 52.82], [-6.17, -4.18, 52.51], [-4.65, -13.12, 51.68], [-3.56, -10.34, 50.31], [-0.96, -10.04, 49.57], [-2.18, -6.74, 49.31], [-4.45, -12.6, 49.07], [-1.86, -12.32, 48.34], [-0.8, -9.6, 46.87], [-2.44, -7.47, 46.09], [-4.71, -13.34, 45.89], [-1.7, -11.88, 45.68], [-3.34, -9.75, 44.9], [-2.28, -7.03, 43.44], [-4.98, -14.07, 42.66], [-1.96, -12.6, 42.46], [-3.18, -9.31, 42.25], [-0.58, -9.01, 41.47], [-4.82, -13.63, 40.01], [-2.22, -13.33, 39.23], [-3.44, -10.03, 39.02], [-0.43, -8.57, 38.82], [-6.3, -4.61, 38.04], [-2.07, -12.89, 36.58], [-3.7, -10.77, 35.84], [-0.68, -9.29, 35.6], [-6.15, -4.18, 35.34], [-4.6, -13.05, 34.64], [-3.52, -10.27, 33.22], [-0.94, -10.02, 32.4], [-6.42, -4.94, 31.98], [-4.46, -12.58, 32.01], [-1.85, -12.3, 31.5], [-6.29, -11.03, 53.28], [-7.93, -8.95, 52.96], [-4.92, -7.43, 52.82], [-7.23, -13.34, 52.51], [0.64, -5.79, 51.68], [-7.79, -8.51, 50.31], [-5.19, -8.21, 49.57], [-6.42, -4.91, 49.31], [0.84, -5.27, 49.07], [-6.09, -10.49, 48.34], [-5.03, -7.77, 46.87], [-6.67, -5.64, 46.09], [0.58, -6.01, 45.89], [-5.93, -10.05, 45.68], [-7.57, -7.92, 44.9], [-6.52, -5.2, 43.44], [0.32, -6.74, 42.66], [-6.19, -10.77, 42.46], [-7.41, -7.48, 42.25], [-4.82, -7.18, 41.47], [0.47, -6.3, 40.01], [-6.46, -11.5, 39.23], [-7.67, -8.2, 39.02], [-4.66, -6.74, 38.82], [2.17, -8.28, 38.04], [-6.3, -11.06, 36.58], [-7.93, -8.94, 35.85], [-4.92, -7.45, 35.6], [-7.2, -13.35, 35.35], [0.69, -5.72, 34.65], [-7.76, -8.43, 33.23], [-5.17, -8.18, 32.41], [2.03, -8.57, 31.99], [0.84, -5.25, 32.02], [-6.1, -10.46, 31.54], [-1.0, -3.7, 53.28], [-2.64, -1.62, 52.96], [-9.15, -5.6, 52.82], [-1.93, -6.01, 52.51], [-3.59, -3.96, 51.68], [0.68, -12.18, 50.31], [0.1, -0.88, 49.57], [2.05, -8.57, 49.31], [-3.4, -3.44, 49.07], [-0.8, -3.15, 48.34], [-9.27, -5.94, 46.87], [1.8, -9.31, 46.09], [-3.66, -4.18, 45.89], [-0.64, -2.72, 45.68], [0.9, -11.58, 44.9], [1.95, -8.87, 43.44], [-3.92, -4.9, 42.66], [-0.9, -3.44, 42.46], [1.05, -11.14, 42.25], [-9.05, -5.35, 41.47], [-3.76, -4.46, 40.01], [-1.16, -4.17, 39.23], [0.79, -11.87, 39.02], [-5.72, -15.91, 38.82], [-2.06, -6.44, 38.04], [-1.01, -3.73, 36.58], [-2.64, -1.61, 35.84], [-9.15, -5.61, 35.59], [-1.91, -6.01, 35.36], [-3.55, -3.88, 34.65], [0.72, -12.09, 33.21], [0.12, -0.86, 32.38], [-2.2, -6.77, 32.06], [-3.39, -3.41, 32.01], [-0.78, -3.18, 31.51]], "largest_force_eV_per_A": 0.029}, "run_times": ["structure search with the learned potential PET-MAD and D3 (273 atoms): 348 s on 16 vCPUs (AMD EPYC).", "r²SCAN+rVV10 potentials and edges of a bulk crystal in our DFT code, 2 runs (5 to 6 atoms): 4 to 5 s each on 16 vCPUs (AMD EPYC, Intel Xeon).", "HSE06 band edges of a bulk crystal in our DFT code, 2 runs (5 to 6 atoms): 6 s each on 16 vCPUs (AMD EPYC).", "r²SCAN+rVV10 relaxation of a slab in our DFT code, 3 runs (105 to 273 atoms): 68 to 1,109 s each on 16 vCPUs (AMD EPYC, Intel Xeon).", "r²SCAN+rVV10 single point of a slab in our DFT code, 3 runs (105 to 273 atoms): 61 to 677 s each on 16 vCPUs (AMD EPYC)."]}